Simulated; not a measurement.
{"what": "One Ar atom of 15 eV hits fluorinated monoclinic HfO₂(-111), with 18.3 F per nm², along the normal, as an ion from a plasma would", "aimed_at": "a point 0.1 Å from the highest Hf atom", "series": "Other records change one of the energy, the projectile, the angle, the aim and the surface.", "method": "Born–Oppenheimer dynamics on r²SCAN forces from plane-wave PAW DFT in VASP, at a cutoff of 400 eV, with the PAW files F_GW_new, Hf_sv_GW, O_GW_new and Ar_GW, the Γ point, Gaussian smearing of 0.08 eV and no dipole correction. Our script moved the atoms by velocity Verlet, with a varying time step. The slab was relaxed in r²SCAN, to forces of 0.04 eV/Å, and starts at rest, with no thermal or zero-point motion. The Ar arrives as a neutral atom with 15 eV far from the surface, and stands for an ion that has been neutralised on its way in. The atoms at the slab's back are on weak springs, with friction and a mass of at least 16 daltons, so that they take up the shock as a deep solid would. Atoms over 4.6 Å to the side of the first contact have a weaker friction, which takes up what would have spread sideways, unless the projectile has touched them or they're off their sites. Spin-polarised states are tried as atoms come loose. They're also tried every 70 steps while a bond is broken. If a trial's state is lower, and the atom or group that gains the moment is loose, that gets the difference back as motion, having been pulled back by too high a state. Otherwise the difference is lost. Whatever comes clear of the slab is taken out of the cell, and its energy is corrected for the rest of its way by calculating it and the slab apart. The run ends 60 fs after the last atom had 1 eV or was on its way out, or at a limit of time or steps. It goes on for up to 510 fs after the hardest collision while a halogen, or a projectile heavier than He, is driven in and most of the energy is potential, since it may then rebound. If a bond has changed, an atom other than H is over 2 Å from its place, or the slab has gained or lost an atom, it's then relaxed with its back held, which is a sudden quench.", "surface": "The slab was cut from the bulk crystal, with 3 trilayers, of which the lowest is held. Some of the top layer's O were each exchanged for two F, at places that were sought with the learned potential PET-MAD and ranked in r²SCAN+rVV10. That layer is an oxyfluoride, with about a quarter of the F below the surface. Its back has the same ending, which is held too. The cell is Hf₃₆O₄₈F₄₈, over 131 Å², and 10.8 Å thick. Here only 45 atoms count as its back, and the rest are free.", "known_errors": "This is one trajectory, and no yield or mean. The first collision changes smoothly with the aim and the energy, but what leaves and what damage stays can change wholly with a shift of a few tenths of an Å, as a real surface's vibrations would bring. The surface is undamaged, where one under a plasma is soon disordered. The electrons stay in their ground state, so an ion's neutralisation energy and any heating of the electrons are left out. Along the part of its path that lies no more than 1 Å outside the slab, Lindhard and Scharff's formula puts the projectile's loss to them at 0.5 eV (4% of its energy), which is only a rough guide for so slow an atom, and ignores the slab's gap, which should lessen it. The usual cells' sizes and frictions were tested with the learned potential NEP89 and a ZBL repulsion, on 780 impacts of Ar at 25 to 75 eV on 13 surfaces, against cells of about 800 to 1,500 atoms, which for the amorphous ones were wider but no deeper. The projectile's fate was the same in 97%, and the energy that it kept differed by a mean 0.4% of the impact's. Where either cell lost an atom off its top, both lost as many in about 70%. The counts of broken bonds differed by 28% of their mean. This sort of impact hasn't been checked against measurements.", "doubts": ["Some of these results are doubtful; see the notes after them."], "depths": "Depths count down from the host's top, which is the highest atom of its own elements in the slab at rest, outside any loose molecule, and are negative above that. Bonds are judged by distance.", "first_atoms_near_the_line_of_flight_in_r²SCAN": [{"atom": "F", "depth_Å": -1.78, "off_the_line_by_Å": 0.54, "bonded_to": "1 Hf", "its_shortest_bond_Å": 1.88, "Bader_charge_e": -0.63}, {"atom": "Hf", "depth_Å": 0.0, "off_the_line_by_Å": 0.1, "bonded_to": "3 O and 5 F", "its_shortest_bond_Å": 1.88, "Bader_charge_e": 2.75}, {"atom": "F", "depth_Å": 0.72, "off_the_line_by_Å": 1.97, "bonded_to": "3 Hf", "its_shortest_bond_Å": 2.18, "Bader_charge_e": -0.79}, {"atom": "O", "depth_Å": 1.71, "off_the_line_by_Å": 1.31, "bonded_to": "3 Hf", "its_shortest_bond_Å": 2.05, "Bader_charge_e": -1.29}], "outcome_in_r²SCAN": "The Ar is reflected, and keeps 2.03 eV (13.5% of its energy). Nothing else leaves within 324 fs. Once relaxed, atoms of the slab that have moved by over 1 Å: 2 F (the deepest began 0.7 Å beneath the host's top), of which 1 took a like atom's place. The furthest move is 2.65 Å. Bonds between its remaining atoms that are broken: 4 Hf–F and 2 Hf–O. New ones: 4 Hf–F and 1 Hf–O (2.17 to 2.45 Å).", "the_trajectory_in_r²SCAN": {"fs": 324, "steps": 125, "the_projectile's_greatest_depth_Å": -1.97, "its_closest_approaches_Å": {"F": 1.71, "Hf": 2.45, "O": 2.34}, "what_came_clear": [{"what": "Ar", "through": "the top", "clear_after_fs": 213, "kinetic_energy_far_away_eV": 2.03, "degrees_from_the_normal": 35, "turned_by_degrees": 145, "cost_of_the_rest_of_its_way_when_taken_out_eV": 0.01}], "greatest_kinetic_energy_of_one_of_the_slab's_atoms_eV": {"O": {"in_the_trajectory": 0.37, "from_a_head-on_collision_of_two_free_atoms": 12.25}, "Hf": {"in_the_trajectory": 0.73, "from_a_head-on_collision_of_two_free_atoms": 8.97}, "F": {"in_the_trajectory": 8.23, "from_a_head-on_collision_of_two_free_atoms": 13.11}}, "where_the_energy_is_at_the_end_eV": {"the_motion_of_all_that_left": 2.03, "the_motion_of_all_that_stayed": 4.06, "potential_energy": 5.3, "taken_up_by_friction": 4.02, "lost_by_the_total's_error": -0.41}, "some_steps": {"columns": ["fs", "the projectile's depth, Å", "its kinetic energy, eV", "its nearest atom, Å", "the slab's kinetic energy, eV", "the potential energy, eV"], "rows": [[1.3, -4.97, 15.01, "F 3.24", 0.0, 0.0], [8.9, -4.32, 14.87, "F 2.60", 0.0, 0.13], [16.7, -3.67, 13.2, "F 2.00", 0.1, 1.7], [23.8, -3.17, 7.54, "F 1.71", 2.04, 5.48], [28.0, -2.95, 4.44, "F 1.78", 4.76, 5.87], [44.1, -2.45, 2.8, "F 2.56", 5.94, 6.38], [64.2, -2.03, 1.5, "O 2.39", 6.39, 7.26], [92.9, -2.08, 1.12, "O 2.69", 5.8, 7.78], [119.9, -2.47, 1.4, "F 2.23", 5.14, 7.9], [140.9, -2.92, 1.89, "F 2.71", 4.26, 8.08], [182.9, -3.96, 2.04, "F 3.10", 4.71, 6.79], [203.9, -4.49, 2.04, "F 3.48", 5.17, 5.92], [245.9, null, null, null, 4.22, 6.26], [287.9, null, null, null, 4.61, 5.21]]}}, "the_hardest_collision": {"about": "The step with the greatest force on the projectile, before anything had left. Its potential energy counts from the slab at rest and the projectile far away, and is a single point in each method on r²SCAN's structures.", "fs": 23.8, "depth_Å": -3.17, "nearest_atom": "F", "distance_Å": 1.71, "r²SCAN_force_eV_per_Å": 17.7, "the_projectile's_kinetic_energy_eV": 7.54, "potential_energy_eV": {"r²SCAN": 5.47, "r²SCAN+rVV10": 5.37, "PBEsol": 5.17, "RPBE": 5.81, "HSE06": 5.46}, "the_methods'_spread": "0.64 eV, which is 4% of the impact's energy"}, "afterwards": {"about": "The slab was relaxed in r²SCAN to forces of 0.05 eV/Å, which can leave a few tenths of an eV of strain. The lasting energy is that of this slab, and of each atom or group that was taken out, relaxed and at rest, over the untouched slab's and the free projectile's. The other methods' are single points on r²SCAN's structures.", "lasting_energy_eV (negative is downhill)": {"r²SCAN": 1.23, "r²SCAN+rVV10": 1.25, "PBEsol": 1.23, "RPBE": 1.01}, "methods_on_its_sign": "they agree", "starting_places_with_no_like_atom_within_1_Å": "1 F", "the_furthest_moves_of_over_1_Å": ["F from 0.24 0.48 1.78 to 1.36 1.78 -0.25", "F from 1.21 1.55 -0.72 to 1.22 0.54 -2.20"]}, "starting_structure": {"about": "36 atoms at and beneath the first contact, relaxed in r²SCAN. All places are in Cartesian Å, with x and y from the aim, and z from the host's top. The line of flight crosses x = y = 0 at z = 0.00.", "cell": [[11.87, 0.0, 0.0], [-4.945, 11.033, 0.0], [0.0, 0.0, 24.8]], "r²SCAN_gap_on_these_k-points_eV": 5.22, "atoms": ["F 0.24 0.48 1.78", "F 3.10 1.10 1.19", "F -3.17 -2.58 1.19", "F 1.48 3.19 0.96", "F 0.81 -4.17 0.96", "F -2.21 0.02 0.89", "F 1.67 -1.21 0.64", "F -3.94 2.47 0.64", "F -1.04 2.16 0.33", "Hf -0.09 -0.03 0.00", "O -0.93 -1.87 -0.09", "Hf -3.02 -1.43 -0.29", "Hf 3.25 2.25 -0.29", "Hf 0.15 3.62 -0.48", "Hf -0.51 -3.74 -0.48", "F 1.21 1.55 -0.72", "Hf 2.80 -1.57 -0.98", "Hf -2.80 2.10 -0.98", "F 1.49 -3.29 -1.08", "F -4.12 0.39 -1.08", "F 2.15 4.07 -1.09", "O 3.69 0.29 -1.21", "O -2.58 -3.39 -1.21", "O -1.92 3.96 -1.21", "O -1.66 0.37 -1.43", "O 1.05 -0.79 -1.71", "O 0.15 3.21 -2.42", "O -3.30 -1.43 -2.73", "O 2.96 2.24 -2.73", "O -2.52 2.19 -3.08", "O 3.09 -1.49 -3.08", "O -0.92 -1.66 -3.54", "Hf -2.02 0.13 -3.55", "Hf 1.03 -1.03 -3.77", "O -0.07 0.76 -3.78", "Hf 1.22 2.31 -3.97"]}, "notes_on_the_results": {"doubts": ["The total energy rose by up to 0.41 eV (3% of the impact's energy)."]}, "run_times": ["r²SCAN relaxation in VASP (132 atoms): 1,731 s on 32 vCPUs (AMD EPYC).", "single points of a free atom or molecule in VASP, in several spin states (r²SCAN) (1 atoms): 32 s on 16 vCPUs (AMD EPYC).", "a leg of a r²SCAN trajectory in VASP, 2 runs (133 atoms): 3,848 to 7,341 s each on 32 vCPUs (AMD EPYC, Intel Xeon).", "single points in VASP (r²SCAN, r²SCAN+rVV10, PBEsol, RPBE), 3 runs (132 to 133 atoms): 383 to 610 s each on 32 vCPUs (AMD EPYC, Intel Xeon).", "single points of a free atom or molecule in VASP, in several spin states (r²SCAN, r²SCAN+rVV10, PBEsol, RPBE) (1 atoms): 54 s on 16 vCPUs (AMD EPYC).", "r²SCAN relaxation in VASP, after an impact (132 atoms): 2,296 s on 32 vCPUs (Intel Xeon).", "r²SCAN single point in VASP, with Bader's charges by critic2 (132 atoms): 262 s on 32 vCPUs (AMD EPYC).", "single points in VASP (r²SCAN, HSE06), 2 runs (132 to 133 atoms): 2,045 to 2,343 s each on 32 vCPUs (AMD EPYC).", "single points of a free atom or molecule in VASP, in several spin states (r²SCAN, HSE06) (1 atoms): 52 s on 16 vCPUs (AMD EPYC)."]}